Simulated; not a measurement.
{"formula": "BaPtCm2O5", "space_group": "P4/mbm", "property": "orbital make-up of the electronic states", "method": {"name": "r²SCAN, with Löwdin's projections of the states", "program": "our DFT code", "known_error": "In our tests on 61 crystals, our DFT code and VASP agreed within 0.05 eV on a centre and 1 point on a share nine times in ten, but another choice of orbitals often changes a share by 10 to 60% of itself, and typically moves a centre by 0.1 eV, or by 0.3 for an early metal's d and 0.7 for a metal's p."}, "notes": ["Our DFT code projects the states on free atoms' orbitals, made orthogonal by Löwdin's method, and our own script averages over energy, so counts and shares are approximate.", "A shell's centre is the mean energy of the middle 80% of its filled states, over all its element's atoms, and its marks are the means around their 10% and 90% points. Its count includes its share of the bonds, so a formally empty shell has one too.", "What a shell has below the lowest energy that is counted, as in the 2s bands of N, O and F, is left out, so its count can be short.", "Energies are from the valence-band top, and states are counted down to −12 eV, or −17 for Ba 5p. A shell may have gaps between its marks, so its centre is a mean and needn't be a level. Weight in a distant band can pull a mark far out, and the centre too.", "In reality the 5f states of Cm are much changed by spin–orbit coupling and by correlation, which are left out, so their figures are only a rough guide.", "The shares of the highest filled and the lowest empty state are means over any states that are degenerate with them. Those within 0.3 eV can differ, since a flatter band nearby can outweigh that state.", "The rest of the states lies in shells that aren't named, such as most elements' outer s, or in no orbital, as between the atoms. Most metals' empty p shells aren't projected on, so their neighbours' counts and shares take in part of that weight.", "The empty d shell of Ba is projected on for the shares, and not for the counts.", "The d shells of Ba and Cm are wide enough to take in part of the neighbours' states, so their weight in the filled states can be too high.", "These states are calculated without spin–orbit coupling, which would split Ba 5p and Pt 5d.", "The remaining notes are on the crystal's structure and ground state.", "Nearly all the compounds of Cm from which the hull is built are copies of like elements' compounds, so a missing competing phase is likelier than usual.", "The gap in r²SCAN is typically 20 to 30% too narrow, by our tests.", "With spin–orbit coupling a gap in r²SCAN is usually too narrow, so it needn't be nearer the real one than the gap without.", "r²SCAN can choose the wrong magnetic order, or give one to a crystal that really has none."], "caution": "The crystal's structure or ground state is in some doubt; see the notes after the results.", "structure": {"cell": {"a": 6.72, "c": 5.935}, "sites": [["Ba", "2a", 0, 0, 0], ["Pt", "2d", 0, 0.5, 0], ["Cm", "4h", 0.174, 0.674, 0.5], ["O", "2b", 0, 0, 0.5], ["O", "8k", 0.359, 0.859, 0.253]], "relaxed_in": "r²SCAN", "starting_structure": "a guess, made by putting other elements into another crystal's structure, with its cell estimated from like compounds, by learned potentials and a fit to DFT's volumes"}, "values": {"filled_shells": {"Ba 5p": {"electrons_per_atom": 5.9, "centre_eV": -12.04, "lower_mark_eV": -12.1, "upper_mark_eV": -11.2}, "Pt 5d": {"electrons_per_atom": 8.3, "centre_eV": -2.57, "lower_mark_eV": -5.7, "upper_mark_eV": -0.2}, "Cm 6d": {"electrons_per_atom": 1.2, "centre_eV": -3.43, "lower_mark_eV": -5.7, "upper_mark_eV": -1.1}, "Cm 5f": {"electrons_per_atom": 7.1, "centre_eV": -1.38, "lower_mark_eV": -2.7, "upper_mark_eV": -0.7}, "O 2p": {"electrons_per_atom": 4.9, "centre_eV": -3.12, "lower_mark_eV": -5.5, "upper_mark_eV": -0.7}}, "shares_within_0.3_eV_of_the_valence_band_top_percent": {"O 2p": 42, "Pt 5d": 36, "Cm 5f": 17, "Cm 6d": 2, "Ba 5d": 1, "the rest": 2}, "shares_within_0.3_eV_of_the_conduction_band_bottom_percent": {"Pt 5d": 31, "Cm 5f": 21, "O 2p": 18, "Cm 6d": 11, "Ba 5d": 7, "the rest": 10}, "shares_of_the_highest_filled_state_percent": {"O 2p": 53, "Cm 5f": 30, "Pt 5d": 14, "Cm 6d": 2, "the rest": 1}, "shares_of_the_lowest_empty_state_percent": {"Ba 5d": 40, "Cm 6d": 19, "Cm 5f": 17, "O 2p": 9, "Pt 5d": 5, "the rest": 10}}, "ground_state": {"method": "r²SCAN", "program": "our DFT code", "energy_above_hull_meV_per_atom": 0, "magnetic_order": "antiferromagnetic"}, "notes_on_the_results": {"notes": ["The highest energy at which Ba 5p holds most of the states is −11.78 eV, and the next band begins 5.40 eV above that.", "The remaining notes are on the crystal's structure and ground state.", "The ground state's band edges weren't searched for again with spin–orbit coupling, so its gap with that may be too wide."]}, "run_times": {"this_property": ["Our DFT code, r²SCAN single point with density of states, 2 runs (36 atoms, 48 k-points, 405-point k-mesh for the density of states, spin-polarised): 1.9 min each on 16 vCPUs (Intel Xeon).", "Of these, the runs added for the analysis of the shells (methods run: r²SCAN) used 30 vCPU-minutes.", "Of these, the runs added for the analysis of the band edges (methods run: r²SCAN) used 30 vCPU-minutes.", "A calculation may also rest on runs that weren't added for it."]}}